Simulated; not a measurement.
{"material": "P4mm PbTiO₃(100) on P2₁/c As₂S₃(010)", "family": "junctions of semiconductors and insulators", "design": {"substrate": "As2S3", "film": "PbTiO3", "fit": 1}, "method": "One abrupt interface between two stoichiometric slabs in vacuum, at 0 K, with the film strained to the substrate. Indices are on the axes of each space group's standard setting. Each crystal was relaxed beforehand in r²SCAN+rVV10 in VASP. The learned potential PET-MAD ranked its faces and endings, and with D3 chose the arrangement, and but for magnetic metals and some other magnets set the film's thinning and inner displacements and each slab's far face, which DFT holds as they are. r²SCAN+rVV10 in our DFT code (PAW, 480 eV, dipole correction) relaxed up to 6 Å on each side of the interface, and the same atoms of each slab alone, for up to three pairs of endings. The values are those of the pair with the highest work of separation less the cost of its two cuts, which is the potential's less what the bare slabs gain in DFT. Band edges are those of the unstrained bulk crystals in HSE06, plus any spin–orbit shift from r²SCAN in VASP, lined up by the atoms' potentials in each slab's middle, and followed to the interface along any field there.", "check_against_measurements": {"summary": "The valence offsets were compared with published measurements on 103 pairs, whatever face was measured, and the conduction offsets on 40, many of them derived from measured gaps. They were 0.91 and 0.93 eV off (root mean square). Half of the valence offsets were within 0.38 eV, but 19 missed by over 1 eV, and the worst by 3.9 eV. Sorted afterwards, those with a face that is said to be made neutral by a partly filled plane, or with a warning of a field, did no better than predicting no change, and those with a gap of over 6 eV were about 1.2 eV off. The work and the dipole are unchecked. About a fifth of the library was added after this comparison: most of its magnets, ordered alloys and semimetals, every crystal of over 24 atoms, and those with Pr, Nd or a noble gas.", "properties": {"valence offset": {"bar": "missed, with a mean error in a change of 0.92 eV, against a bar of 0.35 and 1.76 for predicting no change", "least_change_taken_as_resolved": "0.95 eV"}, "conduction offset": {"bar": "missed, with a mean error in a change of 0.70 eV, against a bar of 0.35 and 1.42 for predicting no change", "least_change_taken_as_resolved": "0.95 eV"}}}, "warnings": ["Nothing tests how far the two crystals would react in time, or whether this interface could be grown. Other faces, endings or oxygen contents can give very different values."], "caution": "Some of these results are doubtful; see the notes after them.", "substrate": {"formula": "As2S3", "space_group": "P2_1/c", "lattice_lengths_A": [4.258, 9.609, 12.206], "face": "(010)", "cells_in_the_ending": 1, "outer_planes_before_relaxing": "S₂, As₂S at 0.9 Å, As₂S at 2.0 Å, S₂ at 2.7 Å", "on_the_relaxed_bare_face": "each element's outermost atom lies at a depth of 0.0 Å for S and 0.7 Å for As", "hse06_gap_eV": 2.7, "r2scan_rvv10_gap_without_spin_orbit_coupling_eV": 2.06, "spin_orbit_coupling_included": true, "bare_ionisation_energy_eV": 6.29, "bare_electron_affinity_eV": 3.59}, "film": {"formula": "PbTiO3", "space_group": "P4mm", "lattice_lengths_A": [3.895, 3.895, 4.133], "face": "(100)", "cells_in_the_ending": 1, "outer_planes_before_relaxing": "TiO₂, PbO at 1.9 Å", "on_the_relaxed_bare_face": "each element's outermost atom lies at a depth of 0.0 Å for O, 0.2 Å for Ti and 1.9 Å for Pb", "note": "The lattice lengths are the unstrained crystal's, and the bare levels the strained film's.", "hse06_gap_eV": 2.86, "r2scan_rvv10_gap_without_spin_orbit_coupling_eV": 2.0, "spin_orbit_coupling_included": true, "bare_ionisation_energy_eV": 6.15, "bare_electron_affinity_eV": 3.29}, "fit": "3 cells of PbTiO₃(100) on 1 of As₂S₃(010), with [001] along [100], in 48.8 Å² and 115 atoms; the film is strained by +3.0% and −1.9% in the plane and +0.2% along its normal", "values": {"valence_offset_eV": 0.57, "conduction_offset_eV": 0.72, "work_of_separation_J_per_m2": 0.54, "shortest_distance_across_A": 2.63, "interface_dipole_eV": 0.43, "alignment": "staggered (type II), with the lower conduction edge in As₂S₃ and the higher valence edge in PbTiO₃"}, "standard_errors": {}, "definitions": {"valence_offset_eV": "The film's valence edge less the substrate's.", "conduction_offset_eV": "The film's conduction edge less the substrate's.", "work_of_separation_J_per_m2": "The energy to part the interface into two relaxed slabs, with the film still strained.", "shortest_distance_across_A": "The shortest distance between an atom of the substrate and one of the film.", "interface_dipole_eV": "How far joining raises the film's levels against the substrate's, from where a common vacuum level puts them."}, "search": ["the learned potential PET-MAD, with D3's dispersion, relaxed 32 placings of 2 pairs of endings, and has a work of separation of 0.58 J/m² for this one", "As₂S₃ ends, before relaxing and in one cell of its face, in S₂, As₂S at 0.9 Å, As₂S at 2.0 Å, S₂ at 2.7 Å", "PbTiO₃ ends, before relaxing and in one cell of its face, in TiO₂, PbO at 1.9 Å"], "other_endings": ["in the same DFT with PbTiO₃ ending in PbO, TiO₂ at 1.9 Å, which ranks 0.19 J/m² behind: valence offset +0.98 eV, conduction offset +1.13 eV, dipole −0.16 eV and work of separation 0.35 J/m², with a bare ionisation energy of 5.15 eV for PbTiO₃ and O–S nearest across (its joined cell's furthest atom, of S, moved 0.46 Å)"], "bonding": "shortest distance across 2.63 Å (Ti–S, the film's atom first); contacts within 1.17 times their covalent radii and 0.7 Å of both atoms' shortest: Ti–S 6.1 per nm² at 2.63–2.94 Å", "structure": {"cell_A": [[4.258, 0.0, 0.0], [-0.088, 11.472, 0.0], [0.0, 0.0, 50.4]], "symbols": "S S As As S S As As S S S S As As S S As As S S S S As As S S As As S S S S As As S S As As S S Pb O Ti O O Pb O Ti O O Pb O Ti O O Pb O Ti O O Pb O Ti O O Pb O Ti O O Pb O Ti O O Pb O Ti O O Pb O Ti O O Pb O Ti O O Pb O Ti O O Pb O Ti O O Pb O Ti O O Pb O Ti O O Pb O Ti O O", "substrate_atoms": 40, "positions_from_the_learned_potential_A": [[0.11, 9.72, 6.66], [0.16, 4.65, 6.75], [1.6, 11.31, 7.33], [1.66, 3.08, 7.43], [2.47, 7.18, 7.66], [0.38, 1.44, 8.38], [3.75, 8.82, 8.63], [3.77, 5.61, 8.69], [2.23, 10.38, 9.28], [2.28, 4.01, 9.41], [2.02, 7.48, 11.46], [2.08, 1.14, 11.64], [0.55, 5.89, 12.19], [0.57, 2.69, 12.32], [3.93, 10.07, 12.46], [1.84, 4.33, 13.3], [2.65, 8.43, 13.44], [2.72, 0.15, 13.56], [4.16, 6.88, 14.11], [4.2, 1.75, 14.29], [-0.03, 9.72, 16.27], [0.0, 4.6, 16.45], [1.45, 11.32, 17.0], [1.51, 3.04, 17.12], [2.33, 7.14, 17.26], [0.24, 1.4, 18.1], [3.6, 8.78, 18.24], [3.62, 5.58, 18.37], [2.09, 10.33, 18.92], [2.14, 3.99, 19.1], [1.86, 8.0, 21.53], [1.9, 1.0, 21.57], [0.44, 6.21, 21.73], [0.46, 2.76, 21.72], [3.76, 10.25, 23.46], [1.7, 4.5, 22.61], [2.37, 8.39, 23.75], [2.42, 0.61, 23.77], [3.86, 6.68, 23.81], [3.88, 2.34, 23.82], [2.57, 4.46, 43.74], [3.98, 2.59, 43.74], [0.13, 2.58, 41.9], [1.9, 2.6, 41.91], [3.94, 4.5, 41.86], [2.41, 4.46, 39.88], [4.0, 2.6, 39.9], [0.12, 2.55, 37.97], [1.88, 2.63, 37.97], [3.97, 4.5, 37.97], [2.4, 4.43, 36.02], [4.01, 2.6, 36.02], [0.12, 2.55, 34.06], [1.88, 2.63, 34.07], [3.97, 4.5, 34.06], [2.4, 4.43, 32.11], [4.01, 2.6, 32.11], [0.13, 2.57, 30.19], [1.88, 2.59, 30.19], [3.97, 4.5, 30.17], [2.37, 4.48, 28.13], [4.03, 2.57, 28.24], [0.15, 2.59, 26.39], [1.89, 2.57, 26.38], [4.05, 4.5, 26.29], [2.6, 0.64, 43.74], [3.92, 10.24, 43.74], [0.07, 10.23, 41.9], [1.84, 10.25, 41.91], [3.97, 0.67, 41.86], [2.44, 0.64, 39.88], [3.94, 10.24, 39.9], [0.06, 10.2, 37.97], [1.82, 10.28, 37.97], [4.0, 0.68, 37.97], [2.43, 0.61, 36.02], [3.95, 10.25, 36.02], [0.06, 10.2, 34.06], [1.82, 10.28, 34.07], [4.0, 0.68, 34.06], [2.43, 0.61, 32.11], [3.95, 10.25, 32.11], [0.06, 10.22, 30.18], [1.82, 10.24, 30.18], [4.0, 0.67, 30.18], [2.39, 0.65, 28.1], [3.98, 10.23, 28.21], [0.04, 10.23, 26.35], [1.79, 10.23, 26.29], [4.01, 0.67, 26.24], [2.54, 8.29, 43.74], [3.95, 6.41, 43.74], [0.1, 6.4, 41.9], [1.87, 6.43, 41.91], [3.91, 8.32, 41.86], [2.38, 8.28, 39.88], [3.97, 6.42, 39.9], [0.09, 6.38, 37.97], [1.85, 6.46, 37.97], [3.94, 8.32, 37.97], [2.37, 8.26, 36.02], [3.98, 6.43, 36.02], [0.09, 6.38, 34.06], [1.85, 6.46, 34.07], [3.94, 8.32, 34.06], [2.37, 8.26, 32.11], [3.98, 6.43, 32.11], [0.1, 6.4, 30.19], [1.85, 6.42, 30.18], [3.94, 8.32, 30.18], [2.33, 8.3, 28.1], [4.0, 6.44, 28.23], [0.12, 6.38, 26.39], [1.86, 6.42, 26.37], [3.95, 8.33, 26.23]], "relaxed_positions_A": [[0.11, 9.72, 6.66], [0.16, 4.65, 6.75], [1.6, 11.31, 7.33], [1.66, 3.08, 7.43], [2.47, 7.18, 7.66], [0.38, 1.44, 8.38], [3.75, 8.82, 8.63], [3.77, 5.61, 8.69], [2.23, 10.38, 9.28], [2.28, 4.01, 9.41], [2.02, 7.48, 11.46], [2.08, 1.14, 11.64], [0.55, 5.89, 12.19], [0.57, 2.69, 12.32], [3.93, 10.07, 12.46], [1.84, 4.33, 13.3], [2.65, 8.43, 13.44], [2.72, 0.15, 13.56], [4.16, 6.88, 14.11], [4.2, 1.75, 14.29], [-0.03, 9.72, 16.27], [0.0, 4.6, 16.45], [1.45, 11.32, 17.0], [1.51, 3.04, 17.12], [2.33, 7.14, 17.26], [0.24, 1.4, 18.1], [3.6, 8.78, 18.24], [3.62, 5.58, 18.37], [2.09, 10.33, 18.92], [2.14, 3.99, 19.1], [1.85, 7.98, 21.53], [1.9, 1.02, 21.57], [0.45, 6.2, 21.74], [0.47, 2.76, 21.73], [3.77, 10.25, 23.43], [1.72, 4.5, 22.64], [2.38, 8.4, 23.78], [2.42, 0.62, 23.8], [3.87, 6.69, 23.81], [3.88, 2.35, 23.82], [2.58, 4.47, 43.73], [3.99, 2.59, 43.73], [0.14, 2.58, 41.88], [1.91, 2.6, 41.89], [3.95, 4.5, 41.84], [2.43, 4.46, 39.86], [4.01, 2.6, 39.88], [0.13, 2.56, 37.95], [1.89, 2.63, 37.95], [3.99, 4.5, 37.95], [2.41, 4.43, 36.0], [4.02, 2.61, 36.0], [0.13, 2.56, 34.05], [1.89, 2.63, 34.05], [3.99, 4.5, 34.05], [2.41, 4.43, 32.09], [4.02, 2.61, 32.1], [0.13, 2.57, 30.18], [1.89, 2.59, 30.16], [4.0, 4.5, 30.14], [2.36, 4.48, 28.11], [4.04, 2.56, 28.22], [0.15, 2.59, 26.38], [1.89, 2.57, 26.37], [4.06, 4.5, 26.28], [2.61, 0.64, 43.73], [3.93, 10.24, 43.73], [0.08, 10.23, 41.88], [1.85, 10.25, 41.89], [3.98, 0.68, 41.84], [2.46, 0.64, 39.86], [3.95, 10.25, 39.88], [0.07, 10.2, 37.95], [1.83, 10.28, 37.95], [4.01, 0.68, 37.95], [2.44, 0.61, 36.0], [3.96, 10.25, 36.0], [0.07, 10.2, 34.05], [1.83, 10.28, 34.05], [4.01, 0.68, 34.05], [2.44, 0.61, 32.09], [3.96, 10.25, 32.1], [0.07, 10.22, 30.17], [1.83, 10.24, 30.16], [4.02, 0.67, 30.15], [2.39, 0.65, 28.11], [3.99, 10.23, 28.18], [0.04, 10.23, 26.32], [1.78, 10.23, 26.26], [4.0, 0.67, 26.19], [2.55, 8.29, 43.73], [3.96, 6.41, 43.73], [0.11, 6.41, 41.88], [1.88, 6.43, 41.89], [3.92, 8.32, 41.84], [2.4, 8.29, 39.86], [3.98, 6.42, 39.88], [0.1, 6.38, 37.95], [1.86, 6.46, 37.95], [3.96, 8.33, 37.95], [2.38, 8.26, 36.0], [3.99, 6.43, 36.0], [0.1, 6.38, 34.05], [1.86, 6.46, 34.05], [3.96, 8.33, 34.05], [2.38, 8.26, 32.09], [3.99, 6.43, 32.1], [0.1, 6.4, 30.18], [1.86, 6.42, 30.16], [3.96, 8.33, 30.16], [2.33, 8.31, 28.1], [4.01, 6.46, 28.21], [0.11, 6.39, 26.38], [1.86, 6.43, 26.36], [3.93, 8.33, 26.17]], "largest_force_eV_per_A": 0.049}, "notes_on_the_results": {"warnings": ["In the slab of PbTiO₃, the elements' potentials have shifted from the bulk's by amounts that differ by 0.26 eV, and their mean places its edges.", "The joined cell has rearranged, moving an atom of S in As₂S₃ by 1.4 Å, and another search could end elsewhere."]}, "run_times": ["structure search with the learned potential PET-MAD and D3 (115 atoms): 305 s on 16 vCPUs (AMD EPYC).", "r²SCAN+rVV10 potentials and edges of a bulk crystal in our DFT code, 2 runs (5 to 20 atoms): 4 to 8 s each on 16 vCPUs (AMD EPYC).", "HSE06 band edges of a bulk crystal in our DFT code, 2 runs (5 to 20 atoms): 10 to 20 s each on 16 vCPUs (AMD EPYC).", "r²SCAN+rVV10 relaxation of a slab in our DFT code, 5 runs (40 to 115 atoms): 79 to 425 s each on 16 vCPUs (Intel Xeon).", "r²SCAN+rVV10 single point of a slab in our DFT code, 5 runs (40 to 115 atoms): 20 to 190 s each on 16 vCPUs (Intel Xeon)."]}